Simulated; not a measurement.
{"series": "Thermal ALD on MnP-type RhSi(011) from Rh(CH2CHCH2)3", "what_changes": "the co-reactant", "about": "These values are gathered from the members' own records, and the series may have further members that aren't given here. A pair of members is compared in the methods that have both. The methods disagree on it if two put it in opposite orders, each by more than any stated margin, and it's otherwise too close to tell if one is within that margin. Signs are counted likewise. A percentage is null where the mean size is within the margin. Agreement between methods doesn't show that they're right.", "quantities": [{"quantity": "the lowest temperature at which the film grows, limited or not, in K", "methods_and_checks": ["Our own mean-field simulations of thermal ALD on one face of the film, every 25 °C from 50 to 650 °C, with rate constants from plane-wave DFT: rev-vdW-DF2's structures and vibrations, and each functional's single points. Doses are 10 Pa of the precursor for 2 s and 100 Pa of each co-reactant for 10 s. optB88-vdW is close kin to rev-vdW-DF2, and RPBE has no dispersion, which can give a molecule a false barrier to landing. The model has only the film's own surface and buries free carbon only where a quantity says so, so it can miss the decomposition that ends a real window. It assumes that by-products never return, so that an uphill cycle can run, that a dose of Si or B limits itself, and that just one layer of a compound film can react in a cycle, and mixes freely. It also assumes that H and a co-reactant's own species don't crowd the precursor's, though in DFT's layers they do. Many windows rest on that, so a note gives rev-vdW-DF2's value with shared crowding where it differs. Each cycle has its own list of steps, whose choice can change a carbon-bearing precursor's growth hundreds of times, and decide whether there is any. A full layer can jam, since a step's products need their whole size in it, which can give a false lack of growth. Growth can be very sensitive to those sizes: making one residue 7% smaller cut one cycle's a hundredfold, and giving fragments that differ only in H their own sizes, in place of one, moved some onsets by over 200 K, in several functionals alike. Growth counts as the film's where it's near its composition, the precursor doesn't go on depositing with its residues, and no one foreign solid stays favoured, with over one atom a nm² of its foreign elements on the face, through all the doses (in unlimited growth, the precursor's) of the last cycle, or of most of the last ones where they swing. One usually is after some dose, so a real film may be impure. Growth doesn't count as self-limited where a longer dose of the precursor, or of a co-reactant with Al or Zn, was found to raise the deposit steeply, to several layers. All four functionals put every checked deposition from a halide, a carbonyl or RuO4 too far uphill, by about half of its enthalpy's mean size, so a lack of growth, or etching, may be false even where they agree. This model missed our pass mark against published processes (70% of each outcome right, and temperatures within 50 K, better than guessing their median and 75% in order). So did an earlier version, whose cases guided its changes. It ran at its own doses, on flat faces, and is fitted to no case, but wasn't built blind to any. Growth counted, self-limited or not, at any temperature that the paper tried, unless one foreign solid stayed favoured. The figures are rev-vdW-DF2's. Its new cases are too few for a pass. Of 6 processes that grew the metal, it grew it in 3, but all of those are just old cases with one more dose. In 6 that grew an oxide or a nitride, it grew no metal, but nothing else either. For 7 precursors, its temperatures of decomposition were a mean 219 K from the published ones (42% of the absolute temperature; +162 K with its sign), or 120 K (23%; +40 K) if their carbon can become graphite, against 85 K for guessing their median. Many of the published ones are only upper bounds, and one is disputed. On the old cases, which are no test of the changes, it grew the metal in 19 of the 24 that did (RPBE in 4, and rev-vdW-DF2 in 2 if every adsorbate crowds every other), and wrongly in 3 of the 11 that didn't. It was off by 78 K (16%; +58 K) in 18 lowest reported temperatures of growth, against 47 K for guessing, and by 267 K (50%; +255 K) in 8 of decomposition, or 126 K (24%; +37 K) with graphite, against 86 K. Temperatures outside 50 to 650 °C count as those ends, and without graphite 9 of the 15 precursors didn't decompose below 650 °C. Most of the processes that grew the metal burn the ligands of Ru, Rh or Ir, and none confirms the model's growth from a chloride, or of a silicide or an aluminide. The model also missed our pass mark on published processes for Co, Cu, Ni, Pt, W and four nitrides, with no silicide or aluminide among them. They were listed beforehand, but the model was then changed after runs on closely related cycles, and a few weren't calculated. In rev-vdW-DF2 it grew the metal in 13 of 15 that did (7 if every adsorbate crowds every other, and 4 in RPBE), though two of those were only a Cu precursor's own decomposition. The count stayed at 13 until more of nitrogen's steps were added, which made it 14, but that came after these results had been seen, so the gain is no test. It grew the metal in just 2 of 12 more that had been set aside as poorer tests. It grew a conducting nitride in 2 of 10 that did, and only from 450 °C. Of 28 that gave an oxide, another nitride or nothing, it wrongly grew the conductor in 11 (4 with that crowding), and nothing in 14. With O₂ or O₃ as the only co-reactant, all 12 processes of Co, Cu, Ni and W really gave oxides, but it gave the metal in 7. It was off by a mean 122 K (23% of the absolute temperature; +89 K with its sign) in 11 lowest reported temperatures of growth, most of all on the nitrides, against 79 K for guessing their median. In 11 temperatures of decomposition, many only bounds and none on Cu or Ni, it was off by 264 K (51%; +264 K), or 135 K (26%; +84 K) with graphite, against 66 K. Those figures count as 650 °C the 2 that didn't grow below that, and the 7 that didn't decompose (1 with graphite)."], "members": [{"member": "Si2H6", "note": "None up to 923 K in r²SCAN+rVV10. With shared crowding, none. The cycles already deposit from 398 K in rev-vdW-DF2 (solid C), 398 K in r²SCAN+rVV10 (solid SiC) and 423 K in RPBE (solid C), and only the favouring of that solid keeps this from counting. How much of it would form wasn't calculated. At 300 °C rev-vdW-DF2 favours solid C after Rh(CH2CHCH2)3, by 1.84 eV an atom. The model keeps such atoms on top, for another dose to remove, so a real film may be less pure, or that solid. At 300 °C in rev-vdW-DF2; 75 and 225 to 325 °C in optB88-vdW; 425 to 650 °C in RPBE the deposit's ratio of Si to Rh is over an eighth off 1, so some or all of it is another silicide or the metal, though it counts as RhSi. Any metal from the precursor by itself grows at this compound face's rates, though it would soon cover the face, so such growth may be false. As the precursor lands, a ligand already lets go of much of its hold on the metal, so its binding includes that, and its first barriers aren't those of the whole molecule. Whether a search finds such a form is partly chance, and can make similar precursors' binding differ by over 2 eV. The precursor's carbon has no sink in the model's main runs, so any that stays shuts the face, and limits the growth by assumption. A lack of deposition by the precursor alone, or a window's upper end, is therefore no sign that it's stable. In the other limit, if its carbon can also become graphite with no barrier, which may be too easy, the precursor alone first goes on depositing at 300 °C in rev-vdW-DF2. Only bare C atoms and chains become graphite, so any other fragments can jam the face, and delay that by over 100 K. In rev-vdW-DF2 at 300 °C more of the metal goes into Rh3Si4 than into RhSi. It counts as the film because the whole deposit is within 9 at.% of its composition. At 75 to 100 °C in rev-vdW-DF2; 100 to 125 °C in r²SCAN+rVV10 the cycles don't settle, but swing, and their mean is given. Such swings need the model's uniform layer, and may not be real.", "optB88-vdW": 348.0, "RPBE": 548.0}, {"member": "Si3H8", "note": "None up to 923 K in r²SCAN+rVV10. Perhaps lower in optB88-vdW. With shared crowding, none. The cycles already deposit from 373 K in rev-vdW-DF2 (solid C), 398 K in r²SCAN+rVV10 (solid C) and 548 K in RPBE (solid C), and only the favouring of that solid keeps this from counting. How much of it would form wasn't calculated. At 300 °C rev-vdW-DF2 favours solid C after Rh(CH2CHCH2)3, by 1.84 eV an atom. The model keeps such atoms on top, for another dose to remove, so a real film may be less pure, or that solid. At 300 °C in rev-vdW-DF2; 50 to 75 and 200 to 325 °C in optB88-vdW; 525 to 650 °C in RPBE the deposit's ratio of Si to Rh is over an eighth off 1, so some or all of it is another silicide or the metal, though it counts as RhSi. Any metal from the precursor by itself grows at this compound face's rates, though it would soon cover the face, so such growth may be false. As the precursor lands, a ligand already lets go of much of its hold on the metal, so its binding includes that, and its first barriers aren't those of the whole molecule. Whether a search finds such a form is partly chance, and can make similar precursors' binding differ by over 2 eV. The precursor's carbon has no sink in the model's main runs, so any that stays shuts the face, and limits the growth by assumption. A lack of deposition by the precursor alone, or a window's upper end, is therefore no sign that it's stable. In the other limit, if its carbon can also become graphite with no barrier, which may be too easy, the precursor alone first goes on depositing at 300 °C in rev-vdW-DF2. Only bare C atoms and chains become graphite, so any other fragments can jam the face, and delay that by over 100 K. In rev-vdW-DF2 at 300 °C more of the metal goes into Rh3Si4 than into RhSi. It counts as the film because the whole deposit is within 9 at.% of its composition.", "optB88-vdW": 323.0}, {"member": "SiCl4 and then H2", "note": "None up to 923 K in rev-vdW-DF2, r²SCAN+rVV10, optB88-vdW and RPBE. Any metal from the precursor by itself grows at this compound face's rates, though it would soon cover the face, so such growth may be false. As the precursor lands, a ligand already lets go of much of its hold on the metal, so its binding includes that, and its first barriers aren't those of the whole molecule. Whether a search finds such a form is partly chance, and can make similar precursors' binding differ by over 2 eV. The precursor's carbon has no sink in the model's main runs, so any that stays shuts the face, and limits the growth by assumption. A lack of deposition by the precursor alone, or a window's upper end, is therefore no sign that it's stable. In the other limit, if its carbon can also become graphite with no barrier, which may be too easy, the precursor alone first goes on depositing at 300 °C in rev-vdW-DF2. Only bare C atoms and chains become graphite, so any other fragments can jam the face, and delay that by over 100 K."}, {"member": "SiH2Cl2", "note": "None up to 923 K in optB88-vdW. With shared crowding, 473 K. How much of it would form wasn't calculated. At 300 °C rev-vdW-DF2 favours solid C after Rh(CH2CHCH2)3, by 1.85 eV an atom. The model keeps such atoms on top, for another dose to remove, so a real film may be less pure, or that solid. Any metal from the precursor by itself grows at this compound face's rates, though it would soon cover the face, so such growth may be false. As the precursor lands, a ligand already lets go of much of its hold on the metal, so its binding includes that, and its first barriers aren't those of the whole molecule. Whether a search finds such a form is partly chance, and can make similar precursors' binding differ by over 2 eV. The precursor's carbon has no sink in the model's main runs, so any that stays shuts the face, and limits the growth by assumption. A lack of deposition by the precursor alone, or a window's upper end, is therefore no sign that it's stable. In the other limit, if its carbon can also become graphite with no barrier, which may be too easy, the precursor alone first goes on depositing at 300 °C in rev-vdW-DF2. Only bare C atoms and chains become graphite, so any other fragments can jam the face, and delay that by over 100 K. At 300 °C in RPBE, where no growth is given, Rh starts to deposit within 200 more cycles, though perhaps not as the pure film. A functional was run so long at one temperature at most, so growth may start late at others too.", "r²SCAN+rVV10": 598.0, "RPBE": 698.0}, {"member": "SiH2I2", "note": "Perhaps lower in optB88-vdW. With shared crowding, 648 K. How much of it would form wasn't calculated. At 225 °C rev-vdW-DF2 favours solid C after Rh(CH2CHCH2)3, by 1.73 eV an atom. The model keeps such atoms on top, for another dose to remove, so a real film may be less pure, or that solid. At 75 and 175 to 300 °C in rev-vdW-DF2; 100 °C in r²SCAN+rVV10; 150 to 325 °C in optB88-vdW the deposit's ratio of Si to Rh is over an eighth off 1, so some or all of it is another silicide or the metal, though it counts as RhSi. Any metal from the precursor by itself grows at this compound face's rates, though it would soon cover the face, so such growth may be false. As the precursor lands, a ligand already lets go of much of its hold on the metal, so its binding includes that, and its first barriers aren't those of the whole molecule. Whether a search finds such a form is partly chance, and can make similar precursors' binding differ by over 2 eV. The precursor's carbon has no sink in the model's main runs, so any that stays shuts the face, and limits the growth by assumption. A lack of deposition by the precursor alone, or a window's upper end, is therefore no sign that it's stable. In the other limit, if its carbon can also become graphite with no barrier, which may be too easy, the precursor alone first goes on depositing at 300 °C in rev-vdW-DF2. Only bare C atoms and chains become graphite, so any other fragments can jam the face, and delay that by over 100 K. In rev-vdW-DF2 at 225 °C more of the metal goes into Rh3Si4 than into RhSi. It counts as the film because the whole deposit is within 9 at.% of its composition. In rev-vdW-DF2 at 175 °C a dose converts or removes nearly all of the main solid in the one layer within reach, so with a deeper reach it might go on.", "rev-vdW-DF2": 348.0, "r²SCAN+rVV10": 373.0, "optB88-vdW": 323.0, "RPBE": 698.0}, {"member": "SiH3CH3", "note": "None up to 923 K in r²SCAN+rVV10. With shared crowding, none. The cycles already deposit from 423 K in rev-vdW-DF2 (solid C), 473 K in r²SCAN+rVV10 (solid C), 448 K in optB88-vdW (solid C) and 598 K in RPBE (solid C), and only the favouring of that solid keeps this from counting. How much of it would form wasn't calculated. At 300 °C rev-vdW-DF2 favours solid C after Rh(CH2CHCH2)3, by 1.83 eV an atom. The model keeps such atoms on top, for another dose to remove, so a real film may be less pure, or that solid. At 300 °C in rev-vdW-DF2; 325 °C in optB88-vdW; 425 to 650 °C in RPBE the deposit's ratio of Si to Rh is over an eighth off 1, so some or all of it is another silicide or the metal, though it counts as RhSi. Any metal from the precursor by itself grows at this compound face's rates, though it would soon cover the face, so such growth may be false. As the precursor lands, a ligand already lets go of much of its hold on the metal, so its binding includes that, and its first barriers aren't those of the whole molecule. Whether a search finds such a form is partly chance, and can make similar precursors' binding differ by over 2 eV. The precursor's carbon has no sink in the model's main runs, so any that stays shuts the face, and limits the growth by assumption. A lack of deposition by the precursor alone, or a window's upper end, is therefore no sign that it's stable. In the other limit, if its carbon can also become graphite with no barrier, which may be too easy, the precursor alone first goes on depositing at 300 °C in rev-vdW-DF2. Only bare C atoms and chains become graphite, so any other fragments can jam the face, and delay that by over 100 K. In rev-vdW-DF2 at 300 °C more of the metal goes into Rh3Si4 than into RhSi. It counts as the film because the whole deposit is within 9 at.% of its composition. In rev-vdW-DF2 at 200 °C a dose converts or removes nearly all of the main solid in the one layer within reach, so with a deeper reach it might go on.", "optB88-vdW": 598.0, "RPBE": 698.0}, {"member": "SiH3Cl", "note": "Perhaps lower in optB88-vdW. With shared crowding, none. At 200 °C rev-vdW-DF2 favours solid C after Rh(CH2CHCH2)3, by 1.64 eV an atom. The model keeps such atoms on top, for another dose to remove, so a real film may be less pure, or that solid. At 125 to 300 °C in rev-vdW-DF2; 100 and 325 to 350 °C in r²SCAN+rVV10; 125 to 325 °C in optB88-vdW; 250 to 300 and 425 to 650 °C in RPBE the deposit's ratio of Si to Rh is over an eighth off 1, so some or all of it is another silicide or the metal, though it counts as RhSi. Any metal from the precursor by itself grows at this compound face's rates, though it would soon cover the face, so such growth may be false. As the precursor lands, a ligand already lets go of much of its hold on the metal, so its binding includes that, and its first barriers aren't those of the whole molecule. Whether a search finds such a form is partly chance, and can make similar precursors' binding differ by over 2 eV. The precursor's carbon has no sink in the model's main runs, so any that stays shuts the face, and limits the growth by assumption. A lack of deposition by the precursor alone, or a window's upper end, is therefore no sign that it's stable. In the other limit, if its carbon can also become graphite with no barrier, which may be too easy, the precursor alone first goes on depositing at 300 °C in rev-vdW-DF2. Only bare C atoms and chains become graphite, so any other fragments can jam the face, and delay that by over 100 K. In rev-vdW-DF2 at 200 °C more of the metal goes into Rh3Si4 than into RhSi. It counts as the film because the whole deposit is within 9 at.% of its composition.", "rev-vdW-DF2": 348.0, "r²SCAN+rVV10": 373.0, "optB88-vdW": 323.0, "RPBE": 498.0}, {"member": "SiH3N(CH3)2", "note": "None up to 923 K in r²SCAN+rVV10. Perhaps lower in optB88-vdW. With shared crowding, none. The cycles already deposit from 373 K in rev-vdW-DF2 (solid C) and 498 K in r²SCAN+rVV10 (solid C), and only the favouring of that solid keeps this from counting. How much of it would form wasn't calculated. At 300 °C rev-vdW-DF2 favours solid C after Rh(CH2CHCH2)3, by 1.84 eV an atom. The model keeps such atoms on top, for another dose to remove, so a real film may be less pure, or that solid. At 300 °C in rev-vdW-DF2; 50 to 75 °C in optB88-vdW; 150 to 300 and 425 to 650 °C in RPBE the deposit's ratio of Si to Rh is over an eighth off 1, so some or all of it is another silicide or the metal, though it counts as RhSi. Any metal from the precursor by itself grows at this compound face's rates, though it would soon cover the face, so such growth may be false. As the precursor lands, a ligand already lets go of much of its hold on the metal, so its binding includes that, and its first barriers aren't those of the whole molecule. Whether a search finds such a form is partly chance, and can make similar precursors' binding differ by over 2 eV. The precursor's carbon has no sink in the model's main runs, so any that stays shuts the face, and limits the growth by assumption. A lack of deposition by the precursor alone, or a window's upper end, is therefore no sign that it's stable. In the other limit, if its carbon can also become graphite with no barrier, which may be too easy, the precursor alone first goes on depositing at 300 °C in rev-vdW-DF2. Only bare C atoms and chains become graphite, so any other fragments can jam the face, and delay that by over 100 K. In rev-vdW-DF2 at 300 °C more of the metal goes into Rh3Si4 than into RhSi. It counts as the film because the whole deposit is within 9 at.% of its composition.", "optB88-vdW": 323.0, "RPBE": 423.0}, {"member": "SiH4", "note": "Perhaps lower in optB88-vdW. With shared crowding, none. At 250 °C rev-vdW-DF2 favours solid C after Rh(CH2CHCH2)3, by 1.75 eV an atom. The model keeps such atoms on top, for another dose to remove, so a real film may be less pure, or that solid. At 75 and 200 to 300 °C in rev-vdW-DF2; 100 °C in r²SCAN+rVV10; 50 to 325 °C in optB88-vdW; 150 to 300 and 425 to 650 °C in RPBE the deposit's ratio of Si to Rh is over an eighth off 1, so some or all of it is another silicide or the metal, though it counts as RhSi. Any metal from the precursor by itself grows at this compound face's rates, though it would soon cover the face, so such growth may be false. As the precursor lands, a ligand already lets go of much of its hold on the metal, so its binding includes that, and its first barriers aren't those of the whole molecule. Whether a search finds such a form is partly chance, and can make similar precursors' binding differ by over 2 eV. The precursor's carbon has no sink in the model's main runs, so any that stays shuts the face, and limits the growth by assumption. A lack of deposition by the precursor alone, or a window's upper end, is therefore no sign that it's stable. In the other limit, if its carbon can also become graphite with no barrier, which may be too easy, the precursor alone first goes on depositing at 300 °C in rev-vdW-DF2. Only bare C atoms and chains become graphite, so any other fragments can jam the face, and delay that by over 100 K. In rev-vdW-DF2 at 250 °C more of the metal goes into Rh3Si4 than into RhSi. It counts as the film because the whole deposit is within 9 at.% of its composition.", "rev-vdW-DF2": 348.0, "r²SCAN+rVV10": 373.0, "optB88-vdW": 323.0, "RPBE": 423.0}, {"member": "SiH4 and then H2", "note": "Perhaps lower in optB88-vdW. At 200 °C rev-vdW-DF2 favours solid C after Rh(CH2CHCH2)3, by 1.65 eV an atom. The model keeps such atoms on top, for another dose to remove, so a real film may be less pure, or that solid. Its outcome depends on steps whose tops weren't found. At 75 to 300 °C in rev-vdW-DF2; 100 to 350 °C in r²SCAN+rVV10; 50 to 325 °C in optB88-vdW; 125 to 300 and 425 to 650 °C in RPBE the deposit's ratio of Si to Rh is over an eighth off 1, so some or all of it is another silicide or the metal, though it counts as RhSi. Any metal from the precursor by itself grows at this compound face's rates, though it would soon cover the face, so such growth may be false. As the precursor lands, a ligand already lets go of much of its hold on the metal, so its binding includes that, and its first barriers aren't those of the whole molecule. Whether a search finds such a form is partly chance, and can make similar precursors' binding differ by over 2 eV. The precursor's carbon has no sink in the model's main runs, so any that stays shuts the face, and limits the growth by assumption. A lack of deposition by the precursor alone, or a window's upper end, is therefore no sign that it's stable. In the other limit, if its carbon can also become graphite with no barrier, which may be too easy, the precursor alone first goes on depositing at 300 °C in rev-vdW-DF2. Only bare C atoms and chains become graphite, so any other fragments can jam the face, and delay that by over 100 K. In rev-vdW-DF2 at 200 °C more of the metal goes into Rh3Si4 than into RhSi. It counts as the film because the whole deposit is within 9 at.% of its composition.", "rev-vdW-DF2": 348.0, "r²SCAN+rVV10": 373.0, "optB88-vdW": 323.0, "RPBE": 398.0}, {"member": "SiHCl3 and then H2", "note": "None up to 923 K in rev-vdW-DF2 and optB88-vdW. The cycles already deposit from 623 K in RPBE (solid C), and only the favouring of that solid keeps this from counting. How much of it would form wasn't calculated. At 350 °C in r²SCAN+rVV10 the deposit's ratio of Si to Rh is over an eighth off 1, so some or all of it is another silicide or the metal, though it counts as RhSi. Any metal from the precursor by itself grows at this compound face's rates, though it would soon cover the face, so such growth may be false. As the precursor lands, a ligand already lets go of much of its hold on the metal, so its binding includes that, and its first barriers aren't those of the whole molecule. Whether a search finds such a form is partly chance, and can make similar precursors' binding differ by over 2 eV. The precursor's carbon has no sink in the model's main runs, so any that stays shuts the face, and limits the growth by assumption. A lack of deposition by the precursor alone, or a window's upper end, is therefore no sign that it's stable. In the other limit, if its carbon can also become graphite with no barrier, which may be too easy, the precursor alone first goes on depositing at 300 °C in rev-vdW-DF2. Only bare C atoms and chains become graphite, so any other fragments can jam the face, and delay that by over 100 K. In rev-vdW-DF2 at 300 to 325 °C a dose converts or removes nearly all of the main solid in the one layer within reach, so with a deeper reach it might go on.", "r²SCAN+rVV10": 623.0, "RPBE": 698.0}]}, {"quantity": "the width of the film's window of self-limited growth up to 400 °C, in K (25 for each temperature in it)", "methods_and_checks": ["Our own mean-field simulations of thermal ALD on one face of the film, every 25 °C from 50 to 650 °C, with rate constants from plane-wave DFT: rev-vdW-DF2's structures and vibrations, and each functional's single points. Doses are 10 Pa of the precursor for 2 s and 100 Pa of each co-reactant for 10 s. optB88-vdW is close kin to rev-vdW-DF2, and RPBE has no dispersion, which can give a molecule a false barrier to landing. The model has only the film's own surface and buries free carbon only where a quantity says so, so it can miss the decomposition that ends a real window. It assumes that by-products never return, so that an uphill cycle can run, that a dose of Si or B limits itself, and that just one layer of a compound film can react in a cycle, and mixes freely. It also assumes that H and a co-reactant's own species don't crowd the precursor's, though in DFT's layers they do. Many windows rest on that, so a note gives rev-vdW-DF2's value with shared crowding where it differs. Each cycle has its own list of steps, whose choice can change a carbon-bearing precursor's growth hundreds of times, and decide whether there is any. A full layer can jam, since a step's products need their whole size in it, which can give a false lack of growth. Growth can be very sensitive to those sizes: making one residue 7% smaller cut one cycle's a hundredfold, and giving fragments that differ only in H their own sizes, in place of one, moved some onsets by over 200 K, in several functionals alike. Growth counts as the film's where it's near its composition, the precursor doesn't go on depositing with its residues, and no one foreign solid stays favoured, with over one atom a nm² of its foreign elements on the face, through all the doses (in unlimited growth, the precursor's) of the last cycle, or of most of the last ones where they swing. One usually is after some dose, so a real film may be impure. Growth doesn't count as self-limited where a longer dose of the precursor, or of a co-reactant with Al or Zn, was found to raise the deposit steeply, to several layers. All four functionals put every checked deposition from a halide, a carbonyl or RuO4 too far uphill, by about half of its enthalpy's mean size, so a lack of growth, or etching, may be false even where they agree. This model missed our pass mark against published processes (70% of each outcome right, and temperatures within 50 K, better than guessing their median and 75% in order). So did an earlier version, whose cases guided its changes. It ran at its own doses, on flat faces, and is fitted to no case, but wasn't built blind to any. Growth counted, self-limited or not, at any temperature that the paper tried, unless one foreign solid stayed favoured. The figures are rev-vdW-DF2's. Its new cases are too few for a pass. Of 6 processes that grew the metal, it grew it in 3, but all of those are just old cases with one more dose. In 6 that grew an oxide or a nitride, it grew no metal, but nothing else either. For 7 precursors, its temperatures of decomposition were a mean 219 K from the published ones (42% of the absolute temperature; +162 K with its sign), or 120 K (23%; +40 K) if their carbon can become graphite, against 85 K for guessing their median. Many of the published ones are only upper bounds, and one is disputed. On the old cases, which are no test of the changes, it grew the metal in 19 of the 24 that did (RPBE in 4, and rev-vdW-DF2 in 2 if every adsorbate crowds every other), and wrongly in 3 of the 11 that didn't. It was off by 78 K (16%; +58 K) in 18 lowest reported temperatures of growth, against 47 K for guessing, and by 267 K (50%; +255 K) in 8 of decomposition, or 126 K (24%; +37 K) with graphite, against 86 K. Temperatures outside 50 to 650 °C count as those ends, and without graphite 9 of the 15 precursors didn't decompose below 650 °C. Most of the processes that grew the metal burn the ligands of Ru, Rh or Ir, and none confirms the model's growth from a chloride, or of a silicide or an aluminide. The model also missed our pass mark on published processes for Co, Cu, Ni, Pt, W and four nitrides, with no silicide or aluminide among them. They were listed beforehand, but the model was then changed after runs on closely related cycles, and a few weren't calculated. In rev-vdW-DF2 it grew the metal in 13 of 15 that did (7 if every adsorbate crowds every other, and 4 in RPBE), though two of those were only a Cu precursor's own decomposition. The count stayed at 13 until more of nitrogen's steps were added, which made it 14, but that came after these results had been seen, so the gain is no test. It grew the metal in just 2 of 12 more that had been set aside as poorer tests. It grew a conducting nitride in 2 of 10 that did, and only from 450 °C. Of 28 that gave an oxide, another nitride or nothing, it wrongly grew the conductor in 11 (4 with that crowding), and nothing in 14. With O₂ or O₃ as the only co-reactant, all 12 processes of Co, Cu, Ni and W really gave oxides, but it gave the metal in 7. It was off by a mean 122 K (23% of the absolute temperature; +89 K with its sign) in 11 lowest reported temperatures of growth, most of all on the nitrides, against 79 K for guessing their median. In 11 temperatures of decomposition, many only bounds and none on Cu or Ni, it was off by 264 K (51%; +264 K), or 135 K (26%; +84 K) with graphite, against 66 K. Those figures count as 650 °C the 2 that didn't grow below that, and the 7 that didn't decompose (1 with graphite)."], "members": [{"member": "Si2H6", "note": "With shared crowding, 0 K. At 300 °C rev-vdW-DF2 favours solid C after Rh(CH2CHCH2)3, by 1.84 eV an atom. The model keeps such atoms on top, for another dose to remove, so a real film may be less pure, or that solid. At 300 °C in rev-vdW-DF2; 75 and 225 to 325 °C in optB88-vdW; 425 to 650 °C in RPBE the deposit's ratio of Si to Rh is over an eighth off 1, so some or all of it is another silicide or the metal, though it counts as RhSi. Any metal from the precursor by itself grows at this compound face's rates, though it would soon cover the face, so such growth may be false. As the precursor lands, a ligand already lets go of much of its hold on the metal, so its binding includes that, and its first barriers aren't those of the whole molecule. Whether a search finds such a form is partly chance, and can make similar precursors' binding differ by over 2 eV. The precursor's carbon has no sink in the model's main runs, so any that stays shuts the face, and limits the growth by assumption. A lack of deposition by the precursor alone, or a window's upper end, is therefore no sign that it's stable. In the other limit, if its carbon can also become graphite with no barrier, which may be too easy, the precursor alone first goes on depositing at 300 °C in rev-vdW-DF2. Only bare C atoms and chains become graphite, so any other fragments can jam the face, and delay that by over 100 K. In rev-vdW-DF2 at 300 °C more of the metal goes into Rh3Si4 than into RhSi. It counts as the film because the whole deposit is within 9 at.% of its composition. At 75 to 100 °C in rev-vdW-DF2; 100 to 125 °C in r²SCAN+rVV10 the cycles don't settle, but swing, and their mean is given. Such swings need the model's uniform layer, and may not be real.", "r²SCAN+rVV10": 0.0, "optB88-vdW": 150.0, "RPBE": 50.0}, {"member": "Si3H8", "note": "With shared crowding, 0 K. At 300 °C rev-vdW-DF2 favours solid C after Rh(CH2CHCH2)3, by 1.84 eV an atom. The model keeps such atoms on top, for another dose to remove, so a real film may be less pure, or that solid. At 300 °C in rev-vdW-DF2; 50 to 75 and 200 to 325 °C in optB88-vdW; 525 to 650 °C in RPBE the deposit's ratio of Si to Rh is over an eighth off 1, so some or all of it is another silicide or the metal, though it counts as RhSi. Any metal from the precursor by itself grows at this compound face's rates, though it would soon cover the face, so such growth may be false. As the precursor lands, a ligand already lets go of much of its hold on the metal, so its binding includes that, and its first barriers aren't those of the whole molecule. Whether a search finds such a form is partly chance, and can make similar precursors' binding differ by over 2 eV. The precursor's carbon has no sink in the model's main runs, so any that stays shuts the face, and limits the growth by assumption. A lack of deposition by the precursor alone, or a window's upper end, is therefore no sign that it's stable. In the other limit, if its carbon can also become graphite with no barrier, which may be too easy, the precursor alone first goes on depositing at 300 °C in rev-vdW-DF2. Only bare C atoms and chains become graphite, so any other fragments can jam the face, and delay that by over 100 K. In rev-vdW-DF2 at 300 °C more of the metal goes into Rh3Si4 than into RhSi. It counts as the film because the whole deposit is within 9 at.% of its composition.", "r²SCAN+rVV10": 0.0, "optB88-vdW": 200.0}, {"member": "SiCl4 and then H2", "note": "Any metal from the precursor by itself grows at this compound face's rates, though it would soon cover the face, so such growth may be false. As the precursor lands, a ligand already lets go of much of its hold on the metal, so its binding includes that, and its first barriers aren't those of the whole molecule. Whether a search finds such a form is partly chance, and can make similar precursors' binding differ by over 2 eV. The precursor's carbon has no sink in the model's main runs, so any that stays shuts the face, and limits the growth by assumption. A lack of deposition by the precursor alone, or a window's upper end, is therefore no sign that it's stable. In the other limit, if its carbon can also become graphite with no barrier, which may be too easy, the precursor alone first goes on depositing at 300 °C in rev-vdW-DF2. Only bare C atoms and chains become graphite, so any other fragments can jam the face, and delay that by over 100 K.", "rev-vdW-DF2": 0.0, "r²SCAN+rVV10": 0.0, "optB88-vdW": 0.0, "RPBE": 0.0}, {"member": "SiH2Cl2", "note": "With shared crowding, 125 K. At 300 °C rev-vdW-DF2 favours solid C after Rh(CH2CHCH2)3, by 1.85 eV an atom. The model keeps such atoms on top, for another dose to remove, so a real film may be less pure, or that solid. Any metal from the precursor by itself grows at this compound face's rates, though it would soon cover the face, so such growth may be false. As the precursor lands, a ligand already lets go of much of its hold on the metal, so its binding includes that, and its first barriers aren't those of the whole molecule. Whether a search finds such a form is partly chance, and can make similar precursors' binding differ by over 2 eV. The precursor's carbon has no sink in the model's main runs, so any that stays shuts the face, and limits the growth by assumption. A lack of deposition by the precursor alone, or a window's upper end, is therefore no sign that it's stable. In the other limit, if its carbon can also become graphite with no barrier, which may be too easy, the precursor alone first goes on depositing at 300 °C in rev-vdW-DF2. Only bare C atoms and chains become graphite, so any other fragments can jam the face, and delay that by over 100 K. At 300 °C in RPBE, where no growth is given, Rh starts to deposit within 200 more cycles, though perhaps not as the pure film. A functional was run so long at one temperature at most, so growth may start late at others too.", "r²SCAN+rVV10": 50.0, "optB88-vdW": 0.0, "RPBE": 0.0}, {"member": "SiH2I2", "note": "With shared crowding, 0 K. At 225 °C rev-vdW-DF2 favours solid C after Rh(CH2CHCH2)3, by 1.73 eV an atom. The model keeps such atoms on top, for another dose to remove, so a real film may be less pure, or that solid. At 75 and 175 to 300 °C in rev-vdW-DF2; 100 °C in r²SCAN+rVV10; 150 to 325 °C in optB88-vdW the deposit's ratio of Si to Rh is over an eighth off 1, so some or all of it is another silicide or the metal, though it counts as RhSi. Any metal from the precursor by itself grows at this compound face's rates, though it would soon cover the face, so such growth may be false. As the precursor lands, a ligand already lets go of much of its hold on the metal, so its binding includes that, and its first barriers aren't those of the whole molecule. Whether a search finds such a form is partly chance, and can make similar precursors' binding differ by over 2 eV. The precursor's carbon has no sink in the model's main runs, so any that stays shuts the face, and limits the growth by assumption. A lack of deposition by the precursor alone, or a window's upper end, is therefore no sign that it's stable. In the other limit, if its carbon can also become graphite with no barrier, which may be too easy, the precursor alone first goes on depositing at 300 °C in rev-vdW-DF2. Only bare C atoms and chains become graphite, so any other fragments can jam the face, and delay that by over 100 K. In rev-vdW-DF2 at 225 °C more of the metal goes into Rh3Si4 than into RhSi. It counts as the film because the whole deposit is within 9 at.% of its composition. In rev-vdW-DF2 at 175 °C a dose converts or removes nearly all of the main solid in the one layer within reach, so with a deeper reach it might go on.", "rev-vdW-DF2": 175.0, "optB88-vdW": 225.0, "RPBE": 0.0}, {"member": "SiH3CH3", "note": "With shared crowding, 0 K. At 300 °C rev-vdW-DF2 favours solid C after Rh(CH2CHCH2)3, by 1.83 eV an atom. The model keeps such atoms on top, for another dose to remove, so a real film may be less pure, or that solid. At 300 °C in rev-vdW-DF2; 325 °C in optB88-vdW; 425 to 650 °C in RPBE the deposit's ratio of Si to Rh is over an eighth off 1, so some or all of it is another silicide or the metal, though it counts as RhSi. Any metal from the precursor by itself grows at this compound face's rates, though it would soon cover the face, so such growth may be false. As the precursor lands, a ligand already lets go of much of its hold on the metal, so its binding includes that, and its first barriers aren't those of the whole molecule. Whether a search finds such a form is partly chance, and can make similar precursors' binding differ by over 2 eV. The precursor's carbon has no sink in the model's main runs, so any that stays shuts the face, and limits the growth by assumption. A lack of deposition by the precursor alone, or a window's upper end, is therefore no sign that it's stable. In the other limit, if its carbon can also become graphite with no barrier, which may be too easy, the precursor alone first goes on depositing at 300 °C in rev-vdW-DF2. Only bare C atoms and chains become graphite, so any other fragments can jam the face, and delay that by over 100 K. In rev-vdW-DF2 at 300 °C more of the metal goes into Rh3Si4 than into RhSi. It counts as the film because the whole deposit is within 9 at.% of its composition. In rev-vdW-DF2 at 200 °C a dose converts or removes nearly all of the main solid in the one layer within reach, so with a deeper reach it might go on.", "r²SCAN+rVV10": 0.0, "RPBE": 0.0}, {"member": "SiH3Cl", "note": "With shared crowding, 0 K. At 200 °C rev-vdW-DF2 favours solid C after Rh(CH2CHCH2)3, by 1.64 eV an atom. The model keeps such atoms on top, for another dose to remove, so a real film may be less pure, or that solid. At 125 to 300 °C in rev-vdW-DF2; 100 and 325 to 350 °C in r²SCAN+rVV10; 125 to 325 °C in optB88-vdW; 250 to 300 and 425 to 650 °C in RPBE the deposit's ratio of Si to Rh is over an eighth off 1, so some or all of it is another silicide or the metal, though it counts as RhSi. Any metal from the precursor by itself grows at this compound face's rates, though it would soon cover the face, so such growth may be false. As the precursor lands, a ligand already lets go of much of its hold on the metal, so its binding includes that, and its first barriers aren't those of the whole molecule. Whether a search finds such a form is partly chance, and can make similar precursors' binding differ by over 2 eV. The precursor's carbon has no sink in the model's main runs, so any that stays shuts the face, and limits the growth by assumption. A lack of deposition by the precursor alone, or a window's upper end, is therefore no sign that it's stable. In the other limit, if its carbon can also become graphite with no barrier, which may be too easy, the precursor alone first goes on depositing at 300 °C in rev-vdW-DF2. Only bare C atoms and chains become graphite, so any other fragments can jam the face, and delay that by over 100 K. In rev-vdW-DF2 at 200 °C more of the metal goes into Rh3Si4 than into RhSi. It counts as the film because the whole deposit is within 9 at.% of its composition.", "rev-vdW-DF2": 225.0, "r²SCAN+rVV10": 75.0, "optB88-vdW": 300.0, "RPBE": 100.0}, {"member": "SiH3N(CH3)2", "note": "With shared crowding, 0 K. At 300 °C rev-vdW-DF2 favours solid C after Rh(CH2CHCH2)3, by 1.84 eV an atom. The model keeps such atoms on top, for another dose to remove, so a real film may be less pure, or that solid. At 300 °C in rev-vdW-DF2; 50 to 75 °C in optB88-vdW; 150 to 300 and 425 to 650 °C in RPBE the deposit's ratio of Si to Rh is over an eighth off 1, so some or all of it is another silicide or the metal, though it counts as RhSi. Any metal from the precursor by itself grows at this compound face's rates, though it would soon cover the face, so such growth may be false. As the precursor lands, a ligand already lets go of much of its hold on the metal, so its binding includes that, and its first barriers aren't those of the whole molecule. Whether a search finds such a form is partly chance, and can make similar precursors' binding differ by over 2 eV. The precursor's carbon has no sink in the model's main runs, so any that stays shuts the face, and limits the growth by assumption. A lack of deposition by the precursor alone, or a window's upper end, is therefore no sign that it's stable. In the other limit, if its carbon can also become graphite with no barrier, which may be too easy, the precursor alone first goes on depositing at 300 °C in rev-vdW-DF2. Only bare C atoms and chains become graphite, so any other fragments can jam the face, and delay that by over 100 K. In rev-vdW-DF2 at 300 °C more of the metal goes into Rh3Si4 than into RhSi. It counts as the film because the whole deposit is within 9 at.% of its composition.", "r²SCAN+rVV10": 0.0, "optB88-vdW": 50.0, "RPBE": 175.0}, {"member": "SiH4", "note": "With shared crowding, 0 K. At 250 °C rev-vdW-DF2 favours solid C after Rh(CH2CHCH2)3, by 1.75 eV an atom. The model keeps such atoms on top, for another dose to remove, so a real film may be less pure, or that solid. At 75 and 200 to 300 °C in rev-vdW-DF2; 100 °C in r²SCAN+rVV10; 50 to 325 °C in optB88-vdW; 150 to 300 and 425 to 650 °C in RPBE the deposit's ratio of Si to Rh is over an eighth off 1, so some or all of it is another silicide or the metal, though it counts as RhSi. Any metal from the precursor by itself grows at this compound face's rates, though it would soon cover the face, so such growth may be false. As the precursor lands, a ligand already lets go of much of its hold on the metal, so its binding includes that, and its first barriers aren't those of the whole molecule. Whether a search finds such a form is partly chance, and can make similar precursors' binding differ by over 2 eV. The precursor's carbon has no sink in the model's main runs, so any that stays shuts the face, and limits the growth by assumption. A lack of deposition by the precursor alone, or a window's upper end, is therefore no sign that it's stable. In the other limit, if its carbon can also become graphite with no barrier, which may be too easy, the precursor alone first goes on depositing at 300 °C in rev-vdW-DF2. Only bare C atoms and chains become graphite, so any other fragments can jam the face, and delay that by over 100 K. In rev-vdW-DF2 at 250 °C more of the metal goes into Rh3Si4 than into RhSi. It counts as the film because the whole deposit is within 9 at.% of its composition.", "rev-vdW-DF2": 150.0, "optB88-vdW": 300.0, "RPBE": 175.0}, {"member": "SiH4 and then H2", "note": "With shared crowding, 50 K. At 200 °C rev-vdW-DF2 favours solid C after Rh(CH2CHCH2)3, by 1.65 eV an atom. The model keeps such atoms on top, for another dose to remove, so a real film may be less pure, or that solid. Its outcome depends on steps whose tops weren't found. At 75 to 300 °C in rev-vdW-DF2; 100 to 350 °C in r²SCAN+rVV10; 50 to 325 °C in optB88-vdW; 125 to 300 and 425 to 650 °C in RPBE the deposit's ratio of Si to Rh is over an eighth off 1, so some or all of it is another silicide or the metal, though it counts as RhSi. Any metal from the precursor by itself grows at this compound face's rates, though it would soon cover the face, so such growth may be false. As the precursor lands, a ligand already lets go of much of its hold on the metal, so its binding includes that, and its first barriers aren't those of the whole molecule. Whether a search finds such a form is partly chance, and can make similar precursors' binding differ by over 2 eV. The precursor's carbon has no sink in the model's main runs, so any that stays shuts the face, and limits the growth by assumption. A lack of deposition by the precursor alone, or a window's upper end, is therefore no sign that it's stable. In the other limit, if its carbon can also become graphite with no barrier, which may be too easy, the precursor alone first goes on depositing at 300 °C in rev-vdW-DF2. Only bare C atoms and chains become graphite, so any other fragments can jam the face, and delay that by over 100 K. In rev-vdW-DF2 at 200 °C more of the metal goes into Rh3Si4 than into RhSi. It counts as the film because the whole deposit is within 9 at.% of its composition.", "rev-vdW-DF2": 250.0, "r²SCAN+rVV10": 275.0, "optB88-vdW": 300.0, "RPBE": 200.0}, {"member": "SiHCl3 and then H2", "note": "At 350 °C in r²SCAN+rVV10 the deposit's ratio of Si to Rh is over an eighth off 1, so some or all of it is another silicide or the metal, though it counts as RhSi. Any metal from the precursor by itself grows at this compound face's rates, though it would soon cover the face, so such growth may be false. As the precursor lands, a ligand already lets go of much of its hold on the metal, so its binding includes that, and its first barriers aren't those of the whole molecule. Whether a search finds such a form is partly chance, and can make similar precursors' binding differ by over 2 eV. The precursor's carbon has no sink in the model's main runs, so any that stays shuts the face, and limits the growth by assumption. A lack of deposition by the precursor alone, or a window's upper end, is therefore no sign that it's stable. In the other limit, if its carbon can also become graphite with no barrier, which may be too easy, the precursor alone first goes on depositing at 300 °C in rev-vdW-DF2. Only bare C atoms and chains become graphite, so any other fragments can jam the face, and delay that by over 100 K. In rev-vdW-DF2 at 300 to 325 °C a dose converts or removes nearly all of the main solid in the one layer within reach, so with a deeper reach it might go on.", "rev-vdW-DF2": 0.0, "optB88-vdW": 0.0, "RPBE": 0.0}]}]}